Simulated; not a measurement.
{"formula": "YAg3Al2", "space_group": "Cmmm", "property": "plasma frequency and Fermi velocity", "method": {"name": "r²SCAN", "program": "The DFT code and BoltzTraP2 26.3.1", "known_error": "In our tests on 28 metals, its plasma frequencies missed the measured ones by 13% in the median and were mostly too high, most of all in the magnets Fe and FeSn, at 1.7 and 2.6 times the measured."}, "notes": ["BoltzTraP2 interpolated the bands from 2031 irreducible k-points. The sums over the Fermi surface are at 300 K, without spin–orbit coupling. The plasma frequency is Drude's, unscreened. All electrons are taken to have one mean free path λ, which isn't calculated. Correlations that make electrons heavier are left out."], "values": {"plasma_frequency_eV": 5.31, "rms_fermi_velocity_1e5_m_per_s": 7.45, "resistivity_times_mean_free_path_1e-16_ohm_m2": 13.8, "lowest_plasma_frequency_eV": 5.02, "highest_plasma_frequency_eV": 5.65, "resistivity_times_mean_free_path_along_best_axis_1e-16_ohm_m2": 12.6, "resistivity_times_mean_free_path_along_worst_axis_1e-16_ohm_m2": 14.7}, "structure": {"cell": {"a": 5.367, "b": 9.5, "c": 4.464}, "sites": [["Y", "2a", 0, 0, 0], ["Ag", "2c", 0.5, 0, 0.5], ["Ag", "4i", 0, 0.3235, 0], ["Al", "4f", 0.25, 0.25, 0.5]], "relaxed_in": "r²SCAN", "starting_structure": "a guess, made by putting other elements into another crystal's structure, and relaxing or resizing it with learned potentials"}, "ground_state": {"method": "r²SCAN", "program": "dft", "energy_above_hull_meV_per_atom": 16, "magnetic_order": "none"}, "notes_on_the_results": {"notes": ["The plasma frequency is 5.65 eV along c, 5.23 along a and 5.02 along b, with a root mean square of 5.31. On their own k-mesh, these sums have 0.37 states per eV and atom at the Fermi level.", "The resistivity times λ is 12.6 × 10⁻¹⁶ Ω m² along c, 14.3 along a and 14.7 along b, with a harmonic mean of 13.8."]}, "run_times": {"this_property": ["r²SCAN single point with band energies (6 atoms, 420 k-points, bands at 125 k-points): 11 s on 4 vCPUs (AMD EPYC).", "r²SCAN single point with band energies, 7 runs (6 atoms, 420 k-points): from 7 s (bands at 320 k-points) to 10 s (bands at 1,015 k-points) on 16 vCPUs (AMD EPYC), summing to 59 s.", "BoltzTraP2, band interpolation and Boltzmann transport, 4 runs (6 atoms, 5 bands): from 9 s (315 irreducible k-points) to 30 s (2,031 irreducible k-points) on 4 vCPUs (AMD EPYC), summing to 62 s.", "Together these used 21 vCPU-minutes."]}}